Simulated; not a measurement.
{"material": "4H SiC(10-10) on Fm-3m Xe(100)", "family": "junctions of semiconductors and insulators", "design": {"substrate": "Xe", "film": "SiC 4H", "fit": 1}, "method": "One abrupt interface between two stoichiometric slabs in vacuum, at 0 K, with the film strained to the substrate. Indices are on the axes of each space group's standard setting. Each crystal was relaxed beforehand in r²SCAN+rVV10 in VASP. The learned potential PET-MAD ranked its faces and endings, and with D3 chose the arrangement, and but for magnetic metals and some other magnets set the film's thinning and inner displacements and each slab's far face, which DFT holds as they are. r²SCAN+rVV10 in our DFT code (PAW, 480 eV, dipole correction) relaxed up to 6 Å on each side of the interface, and the same atoms of each slab alone, for up to three pairs of endings. The values are those of the pair with the highest work of separation less the cost of its two cuts, which is the potential's less what the bare slabs gain in DFT. Band edges are those of the unstrained bulk crystals in HSE06, plus any spin–orbit shift from r²SCAN in VASP, lined up by the atoms' potentials in each slab's middle, and followed to the interface along any field there.", "check_against_measurements": {"summary": "The valence offsets were compared with published measurements on 103 pairs, whatever face was measured, and the conduction offsets on 40, many of them derived from measured gaps. They were 0.91 and 0.93 eV off (root mean square). Half of the valence offsets were within 0.38 eV, but 19 missed by over 1 eV, and the worst by 3.9 eV. Sorted afterwards, those with a face that is said to be made neutral by a partly filled plane, or with a warning of a field, did no better than predicting no change, and those with a gap of over 6 eV were about 1.2 eV off. The work and the dipole are unchecked. About a fifth of the library was added after this comparison: most of its magnets, ordered alloys and semimetals, every crystal of over 24 atoms, and those with Pr, Nd or a noble gas.", "properties": {"valence offset": {"bar": "missed, with a mean error in a change of 0.92 eV, against a bar of 0.35 and 1.76 for predicting no change", "least_change_taken_as_resolved": "0.95 eV"}, "conduction offset": {"bar": "missed, with a mean error in a change of 0.70 eV, against a bar of 0.35 and 1.42 for predicting no change", "least_change_taken_as_resolved": "0.95 eV"}}}, "known_limit": "Our DFT code often warns that a k-mesh, which is shifted off Γ, lacks the crystal's symmetry. For 107 bulk crystals with that warning, the HSE06 gaps were within 0.1 eV of VASP's. Its effect on the slabs is untested.", "warnings": ["Nothing tests how far the two crystals would react in time, or whether this interface could be grown. Other faces, endings or oxygen contents can give very different values."], "substrate": {"formula": "Xe", "space_group": "Fm-3m", "lattice_lengths_A": [6.121, 6.121, 6.121], "face": "(100)", "cells_in_the_ending": 1, "outer_planes_before_relaxing": "Xe, Xe at 3.1 Å", "hse06_gap_eV": 6.97, "r2scan_rvv10_gap_without_spin_orbit_coupling_eV": 6.83, "spin_orbit_coupling_included": true, "bare_ionisation_energy_eV": 7.96, "bare_electron_affinity_eV": 0.99}, "film": {"formula": "SiC", "space_group": "P6_3mc (4H)", "lattice_lengths_A": [3.074, 3.074, 10.063], "face": "(10-10)", "cells_in_the_ending": 1, "outer_planes_before_relaxing": "SiC, Si₂C₂ at 0.9 Å, SiC at 1.8 Å, SiC at 2.7 Å", "on_the_relaxed_bare_face": "each element's outermost atom lies at a depth of 0.0 Å for C and 0.0 Å for Si", "note": "The lattice lengths are the unstrained crystal's, and the bare levels the strained film's.", "hse06_gap_eV": 3.14, "r2scan_rvv10_gap_without_spin_orbit_coupling_eV": 2.57, "spin_orbit_coupling_included": false, "bare_ionisation_energy_eV": 6.29, "bare_electron_affinity_eV": 3.15}, "fit": "3 cells of SiC(10-10) on 5 of Xe(100), with [0001] along [01-3], in 93.7 Å² and 198 atoms; the film is strained by +5.0% and −3.8% in the plane and −0.6% along its normal", "values": {"valence_offset_eV": 1.94, "conduction_offset_eV": -1.88, "work_of_separation_J_per_m2": 0.17, "shortest_distance_across_A": 3.77, "interface_dipole_eV": 0.28, "alignment": "straddling (type I), with the lower conduction edge in SiC and the higher valence edge in SiC"}, "standard_errors": {}, "definitions": {"valence_offset_eV": "The film's valence edge less the substrate's.", "conduction_offset_eV": "The film's conduction edge less the substrate's.", "work_of_separation_J_per_m2": "The energy to part the interface into two relaxed slabs, with the film still strained.", "shortest_distance_across_A": "The shortest distance between an atom of the substrate and one of the film.", "interface_dipole_eV": "How far joining raises the film's levels against the substrate's, from where a common vacuum level puts them."}, "search": ["the learned potential PET-MAD, with D3's dispersion, relaxed 32 placings, and has a work of separation of 0.12 J/m² for this one", "SiC ends, before relaxing and in one cell of its face, in SiC, Si₂C₂ at 0.9 Å, SiC at 1.8 Å, SiC at 2.7 Å"], "other_endings": [], "bonding": "shortest distance across 3.77 Å (Si–Xe, the film's atom first); contacts within 1.17 times their covalent radii and 0.7 Å of both atoms' shortest: none", "structure": {"cell_A": [[4.328, 8.656, 0.0], [-8.656, 4.328, 0.0], [0.0, 0.0, 50.4]], "symbols": "Xe Xe Xe Xe Xe Xe Xe Xe Xe Xe Xe Xe Xe Xe Xe Xe Xe Xe Xe Xe Xe Xe Xe Xe Xe Xe Xe Xe Xe Xe Si C Si Si C C Si C Si C Si Si C C Si C Si C Si Si C C Si C Si C Si Si C C Si C Si C Si Si C C Si C Si C Si Si C C Si C Si C Si Si C C Si C Si C Si Si C C Si C Si C Si Si C C Si C Si C Si Si C C Si C Si C Si Si C C Si C Si C Si Si C C Si C Si C Si Si C C Si C Si C Si Si C C Si C Si C Si Si C C Si C Si C Si Si C C Si C Si C Si Si C C Si C Si C Si Si C C Si C Si C Si Si C C Si C Si C Si Si C C Si C Si C Si Si C C Si C", "substrate_atoms": 30, "positions_from_the_learned_potential_A": [[-2.19, 6.5, 6.98], [-4.34, 4.32, 10.13], [-2.16, 6.49, 13.25], [-4.33, 4.33, 16.31], [-2.18, 6.49, 19.45], [-4.31, 4.35, 22.53], [-2.19, 10.83, 6.98], [-4.34, 8.65, 10.13], [-2.16, 10.82, 13.25], [-4.33, 8.66, 16.31], [-2.18, 10.83, 19.45], [-4.33, 8.66, 22.77], [-6.52, 6.5, 6.98], [4.32, 8.65, 10.13], [-6.49, 6.49, 13.25], [0.0, 0.0, 16.31], [-6.5, 6.53, 19.5], [-0.04, 0.03, 22.47], [2.14, 6.5, 6.98], [-0.01, 4.32, 10.13], [2.16, 6.49, 13.25], [0.0, 4.33, 16.31], [2.17, 6.47, 19.46], [0.04, 4.42, 22.85], [-2.19, 2.17, 6.98], [-0.01, 8.65, 10.13], [-2.16, 2.16, 13.25], [0.0, 8.66, 16.31], [-2.15, 2.2, 19.45], [-0.01, 8.64, 22.4], [-2.66, 6.43, 43.39], [-3.43, 4.89, 43.42], [-2.33, 3.5, 42.88], [-0.02, 8.1, 42.61], [-3.14, 1.88, 42.65], [-0.85, 6.45, 42.89], [-0.45, 10.86, 41.87], [-1.28, 9.19, 41.81], [-4.09, 7.18, 40.94], [-4.91, 5.54, 40.94], [-3.71, 4.33, 40.08], [-1.55, 8.66, 40.04], [-4.54, 2.68, 40.04], [-2.38, 7.01, 40.1], [0.98, 10.11, 39.22], [0.14, 8.44, 39.23], [-2.64, 6.48, 38.28], [-3.47, 4.83, 38.26], [-2.27, 3.6, 37.41], [-0.11, 7.93, 37.45], [-3.1, 1.95, 37.43], [-0.94, 6.28, 37.42], [-0.47, 10.81, 36.57], [-1.3, 9.15, 36.59], [-4.08, 7.21, 35.63], [-4.91, 5.55, 35.62], [-3.72, 4.32, 34.76], [-1.55, 8.65, 34.8], [-4.54, 2.67, 34.78], [-2.38, 7.0, 34.77], [0.97, 10.09, 33.92], [0.14, 8.43, 33.94], [-2.64, 6.48, 32.98], [-3.47, 4.83, 32.97], [-2.27, 3.6, 32.11], [-0.11, 7.93, 32.15], [-3.1, 1.95, 32.14], [-0.94, 6.28, 32.12], [-0.47, 10.81, 31.28], [-1.3, 9.15, 31.29], [-4.07, 7.23, 30.33], [-4.91, 5.55, 30.33], [-3.71, 4.33, 29.51], [-1.55, 8.66, 29.48], [-4.54, 2.68, 29.46], [-2.38, 7.01, 29.51], [0.96, 10.07, 28.63], [0.14, 8.43, 28.61], [-2.62, 6.53, 27.68], [-3.45, 4.86, 27.75], [-5.07, 5.22, 26.94], [-3.05, 9.27, 26.69], [-5.9, 3.55, 26.68], [-3.86, 7.64, 26.9], [-0.51, 10.74, 26.2], [-1.28, 9.21, 26.11], [0.22, 4.99, 43.39], [-0.55, 3.45, 43.42], [0.56, 2.06, 42.88], [2.86, 6.66, 42.61], [-0.25, 0.44, 42.65], [2.03, 5.01, 42.89], [2.44, 9.42, 41.87], [1.6, 7.75, 41.81], [-1.21, 5.74, 40.94], [-2.03, 4.1, 40.94], [-0.83, 2.89, 40.08], [1.34, 7.21, 40.04], [-1.65, 1.23, 40.04], [0.51, 5.56, 40.1], [3.87, 8.67, 39.22], [3.03, 6.99, 39.23], [0.25, 5.04, 38.28], [-0.58, 3.38, 38.26], [0.61, 2.16, 37.41], [2.78, 6.49, 37.45], [-0.21, 0.5, 37.43], [1.95, 4.83, 37.42], [2.41, 9.37, 36.57], [1.58, 7.71, 36.59], [-1.2, 5.76, 35.63], [-2.02, 4.1, 35.62], [-0.83, 2.88, 34.76], [1.33, 7.21, 34.8], [-1.66, 1.23, 34.78], [0.5, 5.56, 34.77], [3.86, 8.65, 33.92], [3.03, 6.99, 33.94], [0.25, 5.04, 32.98], [-0.58, 3.38, 32.97], [0.61, 2.16, 32.11], [2.78, 6.49, 32.15], [-0.21, 0.5, 32.14], [1.95, 4.83, 32.12], [2.41, 9.37, 31.28], [1.58, 7.71, 31.29], [-1.18, 5.78, 30.33], [-2.02, 4.11, 30.33], [-0.83, 2.89, 29.51], [1.34, 7.22, 29.48], [-1.65, 1.23, 29.46], [0.51, 5.56, 29.51], [3.84, 8.62, 28.63], [3.02, 6.98, 28.61], [0.27, 5.09, 27.68], [-0.56, 3.41, 27.75], [-2.19, 3.78, 26.93], [-0.16, 7.82, 26.68], [-3.02, 2.11, 26.69], [-0.98, 6.2, 26.89], [2.38, 9.3, 26.2], [1.61, 7.76, 26.1], [-5.55, 7.87, 43.39], [-6.32, 6.33, 43.42], [-5.21, 4.94, 42.88], [-2.91, 9.54, 42.61], [-6.02, 3.32, 42.65], [-3.74, 7.89, 42.89], [-3.33, 12.3, 41.87], [-4.17, 10.63, 41.81], [1.68, 4.29, 40.94], [0.86, 2.66, 40.94], [-6.6, 5.77, 40.08], [-4.44, 10.1, 40.04], [-7.42, 4.12, 40.04], [-5.26, 8.45, 40.1], [-1.9, 11.56, 39.22], [-2.74, 9.88, 39.23], [-5.52, 7.93, 38.28], [-6.35, 6.27, 38.26], [-5.16, 5.04, 37.41], [-3.0, 9.37, 37.45], [-5.99, 3.39, 37.43], [-3.82, 7.72, 37.42], [-3.36, 12.25, 36.57], [-4.19, 10.6, 36.59], [1.69, 4.32, 35.63], [0.86, 2.66, 35.62], [-6.6, 5.77, 34.76], [-4.44, 10.09, 34.8], [-7.43, 4.11, 34.78], [-5.27, 8.44, 34.77], [-1.91, 11.53, 33.92], [-2.74, 9.87, 33.94], [-5.52, 7.93, 32.98], [-6.35, 6.27, 32.97], [-5.16, 5.04, 32.11], [-3.0, 9.37, 32.15], [-5.99, 3.39, 32.14], [-3.82, 7.72, 32.12], [-3.36, 12.25, 31.28], [-4.19, 10.6, 31.29], [1.7, 4.34, 30.33], [0.87, 2.67, 30.33], [-6.6, 5.77, 29.51], [-4.44, 10.1, 29.48], [-7.42, 4.12, 29.46], [-5.26, 8.45, 29.51], [-1.93, 11.51, 28.63], [-2.75, 9.87, 28.61], [-5.5, 7.97, 27.68], [-6.34, 6.3, 27.75], [0.7, 2.33, 26.94], [2.72, 6.38, 26.68], [-0.13, 0.67, 26.68], [1.91, 4.76, 26.89], [-3.39, 12.18, 26.2], [-4.16, 10.65, 26.11]], "relaxed_positions_A": [[-2.19, 6.5, 6.98], [-4.34, 4.32, 10.13], [-2.16, 6.49, 13.25], [-4.33, 4.33, 16.31], [-2.21, 6.43, 19.53], [-4.34, 4.26, 23.01], [-2.19, 10.83, 6.98], [-4.34, 8.65, 10.13], [-2.16, 10.82, 13.25], [-4.33, 8.66, 16.31], [-2.2, 10.83, 19.52], [-4.35, 8.6, 22.8], [-6.52, 6.5, 6.98], [4.32, 8.65, 10.13], [-6.49, 6.49, 13.25], [0.0, 0.0, 16.31], [-6.48, 6.52, 19.53], [-0.01, 0.11, 22.56], [2.14, 6.5, 6.98], [-0.01, 4.32, 10.13], [2.16, 6.49, 13.25], [0.0, 4.33, 16.31], [2.15, 6.46, 19.49], [-0.02, 4.36, 23.05], [-2.19, 2.17, 6.98], [-0.01, 8.65, 10.13], [-2.16, 2.16, 13.25], [0.0, 8.66, 16.31], [-2.15, 2.19, 19.5], [-0.0, 8.62, 22.41], [-2.66, 6.43, 43.35], [-3.43, 4.9, 43.38], [-2.33, 3.5, 42.83], [-0.02, 8.11, 42.56], [-3.14, 1.89, 42.6], [-0.85, 6.46, 42.85], [-0.45, 10.87, 41.83], [-1.28, 9.2, 41.76], [-4.09, 7.18, 40.89], [-4.91, 5.55, 40.9], [-3.71, 4.34, 40.03], [-1.55, 8.66, 40.0], [-4.54, 2.68, 40.0], [-2.38, 7.01, 40.06], [0.98, 10.12, 39.18], [0.14, 8.44, 39.18], [-2.64, 6.49, 38.23], [-3.47, 4.83, 38.22], [-2.27, 3.61, 37.36], [-0.11, 7.94, 37.4], [-3.1, 1.95, 37.39], [-0.94, 6.28, 37.38], [-0.47, 10.82, 36.53], [-1.3, 9.16, 36.55], [-4.08, 7.21, 35.59], [-4.91, 5.55, 35.57], [-3.72, 4.33, 34.71], [-1.55, 8.66, 34.76], [-4.54, 2.67, 34.74], [-2.38, 7.0, 34.73], [0.97, 10.1, 33.88], [0.14, 8.44, 33.9], [-2.64, 6.49, 32.94], [-3.47, 4.83, 32.92], [-2.27, 3.61, 32.07], [-0.11, 7.94, 32.11], [-3.1, 1.95, 32.09], [-0.94, 6.28, 32.08], [-0.47, 10.82, 31.23], [-1.3, 9.16, 31.25], [-4.07, 7.23, 30.29], [-4.91, 5.56, 30.29], [-3.72, 4.33, 29.46], [-1.55, 8.66, 29.44], [-4.54, 2.68, 29.41], [-2.38, 7.01, 29.46], [0.96, 10.08, 28.55], [0.14, 8.43, 28.55], [-2.62, 6.52, 27.65], [-3.45, 4.86, 27.7], [-5.07, 5.22, 26.9], [-3.04, 9.29, 26.67], [-5.9, 3.56, 26.63], [-3.87, 7.63, 26.86], [-0.5, 10.76, 26.09], [-1.28, 9.22, 26.07], [0.22, 4.99, 43.35], [-0.55, 3.46, 43.38], [0.56, 2.06, 42.83], [2.86, 6.66, 42.56], [-0.25, 0.44, 42.6], [2.03, 5.01, 42.85], [2.44, 9.42, 41.83], [1.6, 7.75, 41.76], [-1.21, 5.74, 40.89], [-2.03, 4.1, 40.9], [-0.83, 2.9, 40.03], [1.34, 7.22, 40.0], [-1.65, 1.24, 40.0], [0.51, 5.57, 40.06], [3.87, 8.68, 39.18], [3.03, 7.0, 39.18], [0.25, 5.05, 38.23], [-0.58, 3.39, 38.22], [0.61, 2.16, 37.36], [2.78, 6.49, 37.4], [-0.21, 0.51, 37.39], [1.95, 4.84, 37.38], [2.41, 9.37, 36.53], [1.58, 7.72, 36.55], [-1.2, 5.77, 35.59], [-2.02, 4.11, 35.57], [-0.83, 2.89, 34.71], [1.33, 7.21, 34.76], [-1.66, 1.23, 34.74], [0.5, 5.56, 34.73], [3.86, 8.65, 33.88], [3.03, 6.99, 33.9], [0.25, 5.05, 32.94], [-0.58, 3.39, 32.92], [0.61, 2.16, 32.07], [2.78, 6.49, 32.11], [-0.21, 0.51, 32.09], [1.95, 4.84, 32.08], [2.41, 9.37, 31.23], [1.58, 7.72, 31.25], [-1.19, 5.78, 30.3], [-2.02, 4.11, 30.29], [-0.83, 2.88, 29.46], [1.33, 7.22, 29.44], [-1.66, 1.23, 29.41], [0.51, 5.57, 29.46], [3.85, 8.64, 28.55], [3.02, 6.98, 28.55], [0.26, 5.07, 27.65], [-0.57, 3.42, 27.7], [-2.19, 3.78, 26.9], [-0.16, 7.84, 26.66], [-3.02, 2.12, 26.61], [-0.98, 6.19, 26.85], [2.38, 9.31, 26.09], [1.61, 7.77, 26.06], [-5.55, 7.88, 43.35], [-6.32, 6.34, 43.38], [-5.21, 4.95, 42.83], [-2.91, 9.55, 42.56], [-6.02, 3.33, 42.6], [-3.74, 7.9, 42.85], [-3.33, 12.31, 41.83], [-4.17, 10.64, 41.76], [1.68, 4.3, 40.89], [0.86, 2.66, 40.9], [-6.6, 5.78, 40.03], [-4.44, 10.11, 40.0], [-7.42, 4.13, 40.0], [-5.26, 8.45, 40.06], [-1.9, 11.56, 39.18], [-2.74, 9.89, 39.18], [-5.52, 7.93, 38.23], [-6.35, 6.27, 38.22], [-5.16, 5.05, 37.36], [-3.0, 9.38, 37.4], [-5.99, 3.4, 37.39], [-3.82, 7.73, 37.38], [-3.36, 12.26, 36.53], [-4.19, 10.6, 36.55], [1.69, 4.33, 35.59], [0.86, 2.67, 35.57], [-6.6, 5.77, 34.71], [-4.44, 10.1, 34.76], [-7.43, 4.12, 34.74], [-5.27, 8.45, 34.73], [-1.91, 11.54, 33.88], [-2.74, 9.88, 33.9], [-5.52, 7.93, 32.94], [-6.35, 6.27, 32.92], [-5.16, 5.05, 32.07], [-3.0, 9.38, 32.11], [-5.99, 3.4, 32.09], [-3.82, 7.73, 32.08], [-3.36, 12.26, 31.23], [-4.19, 10.6, 31.25], [1.7, 4.34, 30.3], [0.86, 2.67, 30.29], [-6.6, 5.77, 29.47], [-4.44, 10.1, 29.44], [-7.43, 4.12, 29.41], [-5.26, 8.45, 29.46], [-1.92, 11.52, 28.55], [-2.75, 9.87, 28.55], [-5.51, 7.96, 27.65], [-6.34, 6.3, 27.7], [0.7, 2.34, 26.9], [2.73, 6.4, 26.67], [-0.13, 0.68, 26.62], [1.9, 4.75, 26.86], [-3.39, 12.2, 26.1], [-4.16, 10.66, 26.07]], "largest_force_eV_per_A": 0.058}, "run_times": ["structure search with the learned potential PET-MAD and D3 (198 atoms): 552 s on 16 vCPUs (AMD EPYC).", "r²SCAN+rVV10 potentials and edges of a bulk crystal in our DFT code, 2 runs (1 to 8 atoms): 4 to 9 s each on 16 vCPUs (AMD EPYC).", "HSE06 band edges of a bulk crystal in our DFT code, 2 runs (1 to 8 atoms): 6 s each on 16 vCPUs (AMD EPYC).", "r²SCAN+rVV10 relaxation of a slab in our DFT code, 3 runs (30 to 198 atoms): 15 to 397 s each on 16 vCPUs (AMD EPYC).", "r²SCAN+rVV10 single point of a slab in our DFT code, 3 runs (30 to 198 atoms): 15 to 119 s each on 16 vCPUs (AMD EPYC, Intel Xeon)."]}